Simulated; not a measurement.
{"formula": "FrReF8", "space_group": "P4/nmm", "property": "Bader charges", "method": {"name": "r²SCAN, with Bader's analysis of the density", "program": "our DFT code", "known_error": "In our tests on over 100 crystals, our DFT code's and VASP's mean charges of an element differed by 0.01 e in the median, and by about 0.3 e at most, in perchlorates, where our DFT code's match a calculation with all the electrons."}, "notes": ["A Bader charge is not an oxidation state: in a salt it's usually smaller, and in an alloy it also counts how the atoms share the space.", "Our own script averages the atoms' charges, and gives any maximum of the density on a bond between two like atoms of a non-metal or metalloid to those atoms.", "The values leave out spin–orbit coupling.", "The remaining notes are on the crystal's structure and ground state.", "Nearly all the compounds of Fr from which the hull is built are copies of like elements' compounds, so a missing competing phase is likelier than usual.", "The gap of a halide in r²SCAN is typically 25 to 35% too narrow, by our tests."], "structure": {"origin_choice": 2, "cell": {"a": 8.033, "c": 5.139}, "sites": [["Fr", "2a", 0.75, 0.25, 0], ["Re", "2c", 0.25, 0.25, 0.3846], ["F", "8i", 0.25, 0.0508, 0.5811], ["F", "8j", 0.1096, 0.1096, 0.1821]], "relaxed_in": "r²SCAN", "starting_structure": "a guess, made by putting other elements into another crystal's structure, with its cell estimated from like compounds, by learned potentials and a fit to DFT's volumes"}, "values": {"mean_charges_e": {"Fr": 0.99, "Re": 3.54, "F": -0.57}, "mean_basin_volumes_Å3": {"Fr": 39.5, "Re": 7.5, "F": 14.7}}, "ground_state": {"method": "r²SCAN", "program": "our DFT code", "energy_above_hull_meV_per_atom": 0, "magnetic_order": "none"}, "run_times": {"this_property": ["Our DFT code, r²SCAN single point with Bader charges (20 atoms, 128 k-points): 34 s on 4 vCPUs (Intel Xeon)."]}}